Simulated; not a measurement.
{"material": "amorphous Si₅₉Sr₃₅Al₆ oxide", "family": "silicate, aluminate and oxynitride glasses", "design": {"Al": 6, "Mg": 0, "Sr": 35, "La": 0, "Y": 0, "Sc": 0, "Ta": 0, "Ti": 0, "nitrogen": 0}, "nominal_atomic_percent": {"Si": 22.52, "Sr": 13.36, "Al": 2.29, "O": 61.83}, "method": "One small cell of this glass, which a learned potential quenched from the melt. r²SCAN in the DFT code relaxed the atoms without spin, in a cell whose volume the potential had set, and HSE06 was run on the result. A gap lies between a cell's highest filled and lowest empty levels at Γ, so tail and defect states count. The formation energy is from the elements' crystals and O₂ and N₂ molecules, with no correction. The quench is many orders of magnitude faster than any real melt's, and the glass has no hydrogen or pores, so a deposited film may be denser or lighter. This composition may crystallise or unmix when it is really melted.", "check_against_measurements": "None of these values has been checked against measurements.", "atoms_in_the_cell": {"Al": 2, "O": 50, "Si": 18, "Sr": 11}, "shows_crystalline_order": false, "formation_energy_ev_per_atom": -3.094, "r2scan_gap_ev": 3.832, "hse06_gap_ev": 4.876, "relaxation": {"converged": true, "steps": 7, "energy_change_ev": -0.159, "largest_force_left_ev_per_angstrom": 0.049}, "structure_from_the_learned_potential": {"cubic_cell_side_angstrom": 10.655, "positions_angstrom": {"Al": [[3.765, 0.897, 0.073], [7.387, 2.857, 7.429]], "O": [[2.931, 0.999, 9.167], [10.622, 6.645, 0.762], [7.958, 7.089, 6.823], [1.842, 5.626, 5.433], [2.519, 8.121, 4.827], [6.486, 2.138, 8.806], [3.97, 8.61, 6.913], [3.95, 8.363, 9.562], [7.886, 0.191, 10.165], [4.777, 7.972, 2.147], [9.043, 2.393, 7.617], [1.287, 8.596, 7.291], [7.048, 4.569, 7.237], [2.502, 10.567, 5.988], [8.998, 2.839, 2.896], [9.266, 8.234, 2.422], [3.657, 2.463, 0.948], [4.932, 5.484, 1.134], [9.573, 1.515, 5.052], [8.793, 8.385, 10.5], [10.44, 10.343, 9.589], [4.387, 6.137, 8.026], [4.601, 0.886, 4.897], [1.246, 1.771, 1.463], [6.634, 9.442, 6.176], [10.475, 4.636, 7.264], [3.668, 3.055, 7.842], [3.568, 6.125, 3.444], [6.151, 8.185, 8.395], [2.561, 6.757, 1.102], [0.979, 6.499, 3.162], [10.29, 9.198, 4.707], [0.664, 9.785, 2.164], [2.368, 2.506, 5.114], [9.123, 0.163, 2.794], [5.401, 0.416, 10.435], [2.81, 10.381, 0.919], [10.01, 3.565, 9.773], [5.448, 3.329, 4.11], [2.528, 0.449, 3.424], [7.865, 6.365, 1.195], [8.538, 9.318, 8.057], [1.514, 4.386, 1.633], [2.094, 3.421, 9.938], [7.03, 2.489, 0.676], [6.043, 6.112, 5.264], [7.07, 1.194, 3.852], [0.935, 2.325, 7.899], [6.417, 2.031, 6.246], [8.63, 5.276, 5.085]], "Si": [[1.204, 6.006, 1.618], [4.052, 6.572, 1.888], [1.795, 0.274, 2.027], [10.246, 3.382, 8.22], [7.391, 5.672, 6.039], [9.116, 7.315, 1.102], [2.147, 3.07, 0.875], [4.528, 7.698, 8.24], [8.696, 1.473, 3.722], [8.979, 9.737, 9.599], [2.946, 1.072, 4.834], [2.215, 6.595, 4.239], [6.709, 1.387, 10.24], [7.309, 8.522, 7.269], [5.904, 1.934, 4.707], [2.467, 8.933, 6.277], [10.011, 9.474, 3.169], [2.402, 2.463, 8.613]], "Sr": [[5.324, 8.247, 4.501], [1.651, 8.715, 10.044], [6.994, 4.408, 2.475], [10.383, 6.877, 6.238], [4.923, 0.461, 7.481], [9.509, 1.962, 0.681], [0.077, 3.684, 4.98], [10.425, 0.192, 6.815], [6.105, 8.475, 0.276], [4.084, 4.489, 5.856], [4.992, 4.361, 9.594]]}}, "structure_relaxed_by_dft": {"cubic_cell_side_angstrom": 10.655, "positions_angstrom": {"Al": [[3.792, 0.915, 0.089], [7.399, 2.845, 7.406]], "O": [[2.97, 1.015, 9.18], [10.602, 6.611, 0.757], [7.945, 7.041, 6.875], [1.82, 5.649, 5.42], [2.538, 8.121, 4.814], [6.484, 2.117, 8.79], [3.973, 8.629, 6.896], [3.934, 8.376, 9.554], [7.907, 0.196, 10.149], [4.797, 7.972, 2.105], [9.066, 2.441, 7.645], [1.299, 8.575, 7.286], [6.946, 4.535, 7.208], [2.467, 10.556, 5.974], [8.929, 2.821, 2.93], [9.296, 8.228, 2.44], [3.679, 2.457, 0.978], [4.89, 5.484, 1.082], [9.478, 1.478, 5.08], [8.833, 8.408, 10.514], [10.445, 10.345, 9.537], [4.362, 6.162, 7.992], [4.576, 0.899, 4.94], [1.271, 1.79, 1.45], [6.674, 9.394, 6.157], [10.512, 4.657, 7.357], [3.684, 3.056, 7.81], [3.553, 6.14, 3.413], [6.131, 8.189, 8.399], [2.55, 6.792, 1.065], [0.982, 6.515, 3.135], [10.351, 9.221, 4.694], [0.651, 9.834, 2.122], [2.32, 2.49, 5.129], [9.104, 0.156, 2.801], [5.423, 0.406, 10.441], [2.84, 10.377, 0.919], [10.059, 3.541, 9.849], [5.474, 3.329, 4.164], [2.529, 0.451, 3.42], [7.843, 6.408, 1.195], [8.529, 9.294, 8.063], [1.544, 4.406, 1.601], [2.168, 3.45, 9.929], [7.043, 2.48, 0.659], [6.036, 6.161, 5.262], [7.013, 1.151, 3.829], [0.956, 2.323, 7.934], [6.467, 1.956, 6.24], [8.606, 5.218, 5.141]], "Si": [[1.213, 6.02, 1.597], [4.04, 6.582, 1.855], [1.812, 0.294, 2.015], [10.273, 3.385, 8.293], [7.354, 5.657, 6.043], [9.117, 7.323, 1.108], [2.181, 3.085, 0.859], [4.513, 7.716, 8.223], [8.637, 1.447, 3.733], [8.993, 9.743, 9.582], [2.927, 1.075, 4.849], [2.205, 6.601, 4.226], [6.722, 1.387, 10.228], [7.305, 8.484, 7.276], [5.901, 1.917, 4.721], [2.462, 8.924, 6.263], [10.028, 9.493, 3.169], [2.43, 2.472, 8.61]], "Sr": [[5.331, 8.296, 4.479], [1.653, 8.755, 10.032], [6.963, 4.378, 2.471], [10.368, 6.803, 6.34], [4.967, 0.46, 7.485], [9.515, 1.938, 0.729], [10.626, 3.645, 5.023], [10.419, 0.187, 6.791], [6.121, 8.499, 0.266], [4.068, 4.518, 5.856], [5.039, 4.404, 9.512]]}}, "run_times": ["a learned potential's quench at 7 K/ps in LAMMPS, 4 melts to a run, 4 runs (398 to 401 atoms): 3,594 to 3,720 s each on 4 vCPUs (AMD EPYC).", "a learned potential's quench of 6 small cells in LAMMPS (81 atoms): 178 s on 4 vCPUs (AMD EPYC).", "r²SCAN relaxation, 6 runs (79 to 81 atoms): 24 to 103 s each on 16 vCPUs (AMD EPYC, Intel Xeon).", "r²SCAN single point, 6 runs (79 to 81 atoms): 6 to 18 s each on 16 vCPUs (AMD EPYC).", "HSE06 single point, 6 runs (79 to 81 atoms): 14 to 40 s each on 16 vCPUs (AMD EPYC, Intel Xeon)."]}